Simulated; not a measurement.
{"property": "ideal shear strength", "host": "GeO2", "host_structure": "rutile-type", "load": "shear on (0 1 0) along [0 0 1]", "series": ["Ideal strengths of rutile-type GeO2", "The ideal strength of rutile-type crystals in shear on (0 1 0) along [0 0 1]"], "definition": "The crystal's (0 1 0) planes, whose normal is z, are sheared evenly towards [0 0 1], which is x, with its atoms and the other five stresses relaxed. The ideal strength is the first peak of the true stress against the engineering strain, along a path that keeps the cell's periodicity and the symmetry that the load leaves. It is an upper bound for a crystal with no defects, and real ones usually fail far below it.", "method": "r²SCAN, PBEsol and RPBE each relaxed the crystal and followed its own path, in VASP 6.6.1 (a patched build), in a cell of 6 atoms with 432 k-points and Gaussian smearing of 0.07 eV. All values are from plane waves to 600 eV and the PAW datasets Ge_d_GW and O_GW_new. Stresses were corrected for the basis's Pulay stress. An optimiser of ours relaxed whatever the load's symmetry leaves free, until what was left should change the stress by about 1% or 0.02 GPa, though a point, even the peak, can be some 6% high where the crystal is about to give way. The highest point was then nudged, within that symmetry, and relaxed again more tightly. A fall of under 2% or 0.03 GPa isn't counted as a peak. The peak is the highest calculated point, so its strain can be off by half a step, and its stress can be about 2% low. HSE06 is a single point at r²SCAN's peak, on 54 k-points. Its stress is the slope of its energy along that path, with r²SCAN's change to the finer mesh added, so it only estimates its own peak. The runs had no spin. r²SCAN's path was tested near its highest stress, and further back if it was unstable there. The test took the phonons by finite displacements (Phonopy), at the 6 wavevectors of a supercell of 36 atoms with 21 k-points, and long waves in every direction from the elastic constants under that stress. It misses instabilities at other wavevectors, and any that has healed by that strain. Wavevectors are in the conventional cell's reciprocal vectors. A long wave's stiffness isn't given where a phonon at Γ is imaginary. Gaps are those on the k-mesh. There is no spin–orbit coupling, zero-point motion or temperature.", "known_errors": "On the cases calculated so far, the main method missed its check against published measurements, most of them taken from abstracts or at second hand: a crystal's lowest limit in shear differed from the stress at an indenter's first pop-in by 38% (1.9 GPa) at the median of 22 crystals, and was the higher in 12, and the order was right in 83% of the pairs whose measurements differ by over 30%. In a sample of cases, a finer k-mesh with less smearing moved most peaks by under 1%, but several metals' by up to 7%. Where a curve pauses, the mesh can also decide whether that pause counts as the first peak, and so change the value severalfold. Single points in a second code, our DFT code, on the same structures gave most peak stresses within 2%, and all over 1 GPa within 6%. Where PBEsol's peak was estimated in the same way as HSE06's, as a test, it missed that functional's own by 1% at the median, but by over 10% in a few cases.", "peak_stress_GPa": {"r2SCAN": 29.4, "PBEsol": 26.1, "RPBE": 20.3, "HSE06": 29.3}, "agreement": "The methods span 9.1 GPa, or 35% of their mean size.", "strain_at_the_peak_percent": {"r2SCAN": 35.0, "PBEsol": 35.0, "RPBE": 28.0}, "how_the_path_ends": {"r2SCAN, PBEsol and RPBE": "The stress passes through a smooth peak."}, "earlier_instability": "In r²SCAN the path becomes unstable at about 25.4% strain and 27.7 GPa, which is 94% of its highest stress, by a soft phonon at Γ. Beyond that the crystal would leave this path. It may fail there, or turn into a less symmetric form that carries more, which wasn't followed.", "peak_stress_over_modulus_under_this_load_r2SCAN": 0.186, "unstrained_crystal": {"space_group": "P4_2/mnm (136)", "conventional_cell_to_which_the_indices_refer": {"r2SCAN": {"a_ang": 4.419, "c_ang": 2.876}, "PBEsol": {"a_ang": 4.427, "c_ang": 2.883}, "RPBE": {"a_ang": 4.54, "c_ang": 2.912}}, "modulus_under_this_load_from_the_elastic_constants_r2SCAN_GPa": 158, "the_same_from_a_parabola_through_the_path's_first_three_points_r2SCAN_GPa": 158, "structure_r2SCAN": {"cell_ang": [[0.0, 4.419, 0.0], [0.0, 0.0, 4.419], [2.876, 0.0, 0.0]], "atoms_ang": ["Ge 0.000 0.000 0.000", "Ge 1.438 2.209 2.209", "O 0.000 1.352 1.352", "O 0.000 3.066 3.066", "O 1.438 0.857 3.561", "O 1.438 3.561 0.857"]}}, "path_r2SCAN": {"columns": ["strain_percent", "stress_GPa", "energy_meV_per_atom", "volume_change_percent", "strain_along_z_percent", "the_Ge–O_bond_that_stretches_most_ang", "gap_eV"], "rows": ["0.0 | 0.0 | 0.0 | 0.0 | 0.0 | 1.912 | 2.39", "1.4 | 2.2 | 0.9 | 0.0 | 0.0 | 1.913 | 2.39", "3.5 | 5.46 | 5.6 | 0.1 | 0.1 | 1.914 | 2.38", "7.0 | 10.6 | 22.1 | 0.4 | 0.4 | 1.92 | 2.32", "10.5 | 15.4 | 48.8 | 0.8 | 0.9 | 1.93 | 2.26", "14.0 | 19.5 | 84.9 | 1.4 | 1.4 | 1.944 | 2.2", "17.5 | 22.9 | 128.9 | 2.1 | 1.8 | 1.961 | 2.15", "21.0 | 25.5 | 179.5 | 2.8 | 2.3 | 1.982 | 2.16", "24.5 | 27.4 | 235.5 | 3.5 | 2.6 | 2.007 | 2.2", "28.0 | 28.7 | 295.4 | 4.3 | 2.9 | 2.036 | 2.22", "31.5 | 29.4 | 357.6 | 5.2 | 3.3 | 2.069 | 2.2", "35.0 | 29.4 | 422.8 | 6.9 | 4.3 | 2.121 | 2.18", "36.8 | 29.2 | 455.7 | 7.8 | 4.6 | 2.148 | 2.18", "38.5 | 28.1 | 490.5 | 9.6 | 5.5 | 2.201 | 2.18"]}, "tests_of_stability_r2SCAN": {"columns": ["strain_percent", "lowest_phonon", "stiffness_of_the_softest_long_wave_GPa"], "rows": ["17.5 | 3.92 THz at q = (0.5, 0.333, 0.167) | 50.9", "24.5 | 2.28 THz at Γ | 41.0", "28.0 | 3.88i THz at Γ | –"]}, "path_PBEsol_strain_percent_and_stress_GPa": "0.0 0.0; 1.4 1.97; 3.5 4.9; 7.0 9.59; 10.5 13.8; 14.0 17.4; 17.5 20.4; 21.0 22.6; 24.5 24.2; 28.0 25.4; 31.5 26.1; 35.0 26.1; 38.5 25.7; 42.0 20.7", "path_RPBE_strain_percent_and_stress_GPa": "0.0 0.0; 1.4 1.67; 3.5 4.15; 7.0 8.1; 10.5 11.6; 14.0 14.6; 17.5 17.0; 21.0 18.8; 24.5 19.9; 28.0 20.3; 31.5 19.8", "at_the_highest_stress_r2SCAN": {"space_group": "P2_1/c (14)", "stresses_xx_yy_zz_yz_xz_xy_GPa_tension_positive": [-0.01, -0.01, 0.0, 0.0, 29.4, 0.0], "bonds_in_the_cell_with_their_lengths_unstrained_and_here_ang": ["4 Ge–O: 1.91 to 2.12", "4 Ge–O: 1.88 to 2.05", "4 Ge–O: 1.88 to 1.74"], "structure": {"cell_ang": [[0.0, 4.666, 0.0], [1.546, 0.0, 4.606], [2.794, 0.0, 0.0]], "atoms_ang": ["Ge 0.000 0.000 0.000", "Ge 2.170 2.333 2.303", "O 0.567 1.614 1.253", "O 0.979 3.052 3.354", "O 2.738 0.719 3.556", "O 1.603 3.948 1.050"]}}, "gaps_there_on_HSE06's_mesh_eV": {"HSE06": 3.37, "r2SCAN": 2.24}, "run_times": ["r²SCAN relaxation of the crystal, in VASP (6 atoms): 250 s on 16 vCPUs (AMD EPYC).", "r²SCAN relaxations along the path, in VASP (6 atoms): 778 s on 16 vCPUs (Intel Xeon).", "HSE06 single point at the peak, in VASP (6 atoms): 364 s on 32 vCPUs (AMD EPYC).", "r²SCAN single point at the peak, in VASP (6 atoms): 26 s on 16 vCPUs (AMD EPYC).", "r²SCAN phonons and stiffness of the unstrained crystal, in VASP (24 atoms): 559 s on 32 vCPUs (AMD EPYC).", "r²SCAN phonons and stiffness of the strained crystal, in VASP, 3 runs (36 atoms): 1,971 to 2,802 s each on 32 vCPUs (AMD EPYC).", "PBEsol relaxation of the crystal, in VASP (6 atoms): 48 s on 16 vCPUs (AMD EPYC).", "PBEsol relaxations along the path, in VASP (6 atoms): 514 s on 16 vCPUs (AMD EPYC).", "RPBE relaxation of the crystal, in VASP (6 atoms): 59 s on 16 vCPUs (AMD EPYC).", "RPBE relaxations along the path, in VASP (6 atoms): 639 s on 16 vCPUs (Intel Xeon)."]}